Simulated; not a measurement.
{"series": "Core-level shifts of the host's atoms around a guest on a site of Si next to Ti on a site of Si in β-Si₃N₄", "what_changes": "the guest and the charge, and with them at times the shape or the kind of site", "about": "These values are gathered from the members' own records, and the series may have further members that aren't given here. A pair of members is compared in the methods that have both. The methods disagree on it if two put it in opposite orders, each by more than any stated margin, and it's otherwise too close to tell if one is within that margin. Signs are counted likewise. A percentage is null where the mean size is within the margin. Agreement between methods doesn't show that they're right.", "quantities": [{"quantity": "the N 1s shift of any N that is bonded to H, or else of the defect's own N, or else of the one whose bonds it changes most, or if our count of bonds finds none, of the one within 5.5 Å that has the largest initial-state shift, against its own site in the perfect crystal (or, if it's on none, the mean of the sites), in eV", "methods_and_checks": ["Each is a ΔSCF shift in VASP, with a whole core hole, on r²SCAN's structure in a cell of 168 sites, and is positive for a higher binding energy. A small v is a vacancy. This method missed its lab check: r²SCAN's shifts of hosts' atoms were a mean 56% off those measured for the same bonds at surfaces, at interfaces and in films, mostly too large at charged defects and too small at neutral ones, and its shifts of guests were 89% off. That of Si–H in silicon had the wrong sign, and no metal's line was checked."], "members": [{"member": "Al_Si–Ti_Si(-1)", "note": "The N is on or near a site of its own, 1.8 Å from the nearest part of the defect, and has 1 Si at 1.69 Å, 1 Al at 1.83 Å and 1 Ti at 1.83 Å.", "r²SCAN": -1.67, "HSE06": -1.66, "PBEsol": -1.59}, {"member": "B_Si–Ti_Si(-1)", "note": "The N is on or near a site of its own, 1.6 Å from the nearest part of the defect, and has 1 B at 1.56 Å, 1 Si at 1.70 Å and 1 Ti at 1.85 Å.", "r²SCAN": -1.5, "HSE06": -1.47, "PBEsol": -1.43}, {"member": "C_Si–Ti_Si(-2)", "note": "The N is on or near a site of its own, 1.4 Å from the nearest part of the defect, and has 1 C at 1.41 Å, 1 Si at 1.69 Å and 1 Ti at 1.92 Å. In the search for starts, another spin was too close to this closed shell to tell which is lower.", "r²SCAN": -1.48, "HSE06": -1.47, "PBEsol": -1.4}, {"member": "C_Si–Ti_Si(0)", "note": "The N is on or near a site of its own, 1.5 Å from the nearest part of the defect, and has 1 C at 1.47 Å, 1 Si at 1.75 Å and 1 Ti at 1.92 Å.", "r²SCAN": -0.07, "HSE06": -0.04, "PBEsol": -0.05}, {"member": "Ge_Si–Ti_Si(0)", "note": "The N is on or near a site of its own, 1.8 Å from the nearest part of the defect, and has 1 Si at 1.71 Å, 1 Ge at 1.82 Å and 1 Ti at 1.87 Å.", "r²SCAN": -0.43, "HSE06": -0.4, "PBEsol": -0.38}, {"member": "Mg_Si–Ti_Si(-2)", "note": "The N is on or near a site of its own, 1.8 Å from the nearest part of the defect, and has 1 Si at 1.66 Å, 1 Ti at 1.77 Å and 1 Mg at 1.95 Å.", "r²SCAN": -2.69, "HSE06": -2.69, "PBEsol": -2.57}, {"member": "P_Si–Ti_Si(+1)", "note": "The N is on or near a site of its own, 1.6 Å from the nearest part of the defect, and has 1 P at 1.62 Å, 1 Si at 1.75 Å and 1 Ti at 1.94 Å.", "r²SCAN": 0.67, "HSE06": 0.71, "PBEsol": 0.64}], "agreement": {"margin": 0.1, "all methods": {"on_each_member's_sign": {"agree": 6, "disagree": 0, "too_close_to_tell": 1}, "on_each_pair's_order": {"agree": 20, "disagree": 0, "too_close_to_tell": 1}}, "HSE06 against r²SCAN": {"on_each_member's_sign": {"agree": 6, "disagree": 0, "too_close_to_tell": 1}, "on_each_pair's_order": {"agree": 20, "disagree": 0, "too_close_to_tell": 1}, "mean_difference": 0.0214, "mean_absolute_difference_as_percent_of_the_mean_size": 1.8, "mean_absolute_difference_in_changes_between_members_as_percent_of_their_mean_size": 1.3}, "PBEsol against r²SCAN": {"on_each_member's_sign": {"agree": 6, "disagree": 0, "too_close_to_tell": 1}, "on_each_pair's_order": {"agree": 20, "disagree": 0, "too_close_to_tell": 1}, "mean_difference": 0.0557, "mean_absolute_difference_as_percent_of_the_mean_size": 5.3, "mean_absolute_difference_in_changes_between_members_as_percent_of_their_mean_size": 4.2}}}]}